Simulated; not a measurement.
{"property": "structure and energy of a dislocation's core", "host": "GaAs", "host_structure": "zinc-blende", "dislocation": "perfect 60° dislocation", "burgers_vector": "1/2⟨110⟩, 4.01 Å long", "line": "⟨110⟩", "glide_plane": "{111}", "form": "glide set, with a 5/7 ring and a single period (rings as seen along the line)", "series": "The perfect 60° dislocation by host and by form, and the dislocations of GaAs.", "cell": "A periodic cell of 288 atoms, 8.0 Å long along the line, has two straight dislocations of opposite sign. Each lies 20 Å from the nearest other, and the cell was strained to cancel its mean stress, except along the line. They were begun undissociated, and the cell is too small for widely split partials. The two cores are chemically unlike, and can carry opposite charges, which shifts each one's electrostatic potential.", "method": "Plane-wave PAW DFT, at 0 K, with no vibrations or spin–orbit coupling. Every run has a cutoff of 330 eV (the middle of its fade, and below the program's default for many elements), with the DFT code's larger frozen core for As, and Gaussian smearing of 0.01 eV. r²SCAN relaxed the structures, at its own lattice. The values in HSE06 and a dielectric-dependent r²SCAN hybrid (8.6% exact exchange, which is 1/ε∞ in r²SCAN) are single points on those. Each supercell's energy follows the DFT code's search for lower electronic states, magnetic ones included. Forces are under 0.005 eV/Å on a 1×1×2 k-mesh that is shifted by a quarter step. The final energies and bands are on Γ-centred meshes, of 1×1×6 in r²SCAN, and 1×1×4 in HSE06 and the dielectric-dependent r²SCAN hybrid.", "search": "Classical potentials, fitted to other crystals of this sort or to this one, relaxed 9527 starts from elasticity, some after heating. DFT relaxed 4 of their low or well-known forms. The learned potential PET-MAD then relaxed 320 random leaps from the lowest, and DFT relaxed 2 of its other forms. Only neutral, stoichiometric cells of this period were tried.", "definition": "Energies are for each Å of one dislocation, as the mean of the two. The excess is over the same atoms in the perfect crystal, and depends on this cell. The core's energy is that less the array's anisotropic elastic energy, such that a lone dipole of width d along x has 2 E_core + 2 K ln(d/b). So it depends on the choice of b as the core's radius. The excess volume is the cell's over the crystal's for the same atoms, at the crystal's length along the line. Forms are compared by the core's energy, with r²SCAN's elastic energies in every method.", "known_errors": "This kind of calculation missed its check against measurements. Only 4 of 11 HSE06 level depths were within a factor of 1.5 (median error 61%), and those of partials in CdTe, ZnSe and GaN, which charge each other in these cells, were 680–850% too deep. r²SCAN matched 9 of 11 imaged forms, no better than guessing, missing AlN's edge and GaN's mixed core. Two spacings in CdTe were 1% and 11% too wide. Energies and bond lengths are unchecked. For the lowest forms of 12 partials and Lomer dislocations, a cell with 1.8 times the atoms changed the core's energy by 0.005 eV/Å (2%) on average, and the array's HSE06 gap by 0.05 eV (5%). Split and metallic cores can change several times as much. In 19 random cases, twice as many leaps from another seed found a lower form twice, by up to 0.015 eV/Å (4%), and once missed the first search's, by 0.07 eV/Å (12%). In 58 tests of r²SCAN, PBEsol and RPBE on small cells, these settings gave forces within 0.5% of those at 600 eV with the default cores.", "excess_energy_eV_per_ang": {"r²SCAN": 0.955, "HSE06": 0.959, "dielectric-dependent r²SCAN hybrid": 0.985}, "agreement": "They span 0.030 eV/Å, or 3% of their mean size.", "in_r²SCAN": {"core_energy_eV_per_ang": 0.302, "elastic_energy_eV_per_ang": 0.653, "prefactor_K_eV_per_ang": 0.461, "excess_volume_ang3_per_ang": 1.5, "crystal": {"lattice_ang": {"a": 5.669}, "stiffness_GPa": {"C11": 117, "C12": 50, "C44": 60}}}, "forms": {"energy_over_r²SCAN's_lowest_form_eV_per_ang": {"glide set, with a 5/7 ring and a single period (rings as seen along the line)": {"r²SCAN": 0.0, "HSE06": 0.0, "dielectric-dependent r²SCAN hybrid": 0.0}, "Ga core: glide set, with a 5/7 ring and a single period; As core: glide set, with a 5/7 ring and its core atoms paired along the line (rings as seen along the line)": {"r²SCAN": 0.024, "HSE06": 0.023, "dielectric-dependent r²SCAN hybrid": 0.026}, "first core: shuffle set, reconstructed, split or spread over 6 Å; second core: another bonding, which relaxed from the start 'shuffle set, reconstructed'": {"r²SCAN": 0.144, "HSE06": 0.174, "dielectric-dependent r²SCAN hybrid": 0.168}}, "agreement": "No method puts another form more than 0.005 eV/Å below r²SCAN's lowest.", "starts_that_gave_no_form_of_their_own": {"shuffle set, with a fivefold column": "The two dislocations glided towards each other."}}, "Kohn_Sham_levels": {"about": "In eV above the perfect crystal's valence edge, as the potential at the atoms farthest from the cores places it, and at the mesh's k-points. They include the shifts from the array's strain. Where has_gap is false, bands overlap or are partly filled. bands has up to four filled and four empty ones that reach into the gap (in a magnetic cell each is one spin's), each as its lowest and highest level, its filling, and at its end nearest mid-gap its shares within 2.3 bonds of the Ga core and the As core (where an even spread gives 0.11).", "r²SCAN": {"crystal's_gap": 0.96, "highest_filled_level": 0.16, "lowest_empty_level": 0.72, "has_gap": true}, "HSE06": {"crystal's_gap": 1.36, "highest_filled_level": 0.17, "lowest_empty_level": 1.08, "has_gap": true, "bands": [[-0.17, 0.11, 1.0, 0.09, 0.13], [-0.17, 0.17, 1.0, 0.06, 0.19], [1.08, 1.8, 0.0, 0.19, 0.15], [1.28, 1.8, 0.0, 0.76, 0.0]]}, "dielectric-dependent r²SCAN hybrid": {"crystal's_gap": 1.37, "highest_filled_level": 0.17, "lowest_empty_level": 1.09, "has_gap": true}}, "structure_in_r²SCAN": {"about": "z is along the line, and y normal to {111}. The atoms nearest to a core are given as element, x, y and z in Å from its middle, and Löwdin charge in e (less the cell's mean). Atoms count as bonded within 1.2 times the crystal's bond, and like ones that share no unlike neighbour within 1.22 times their covalent radii's sum and 1.4 bonds (1.5 if both lack a neighbour). A core is named after the element of most of its oddly bonded atoms.", "cell_ang": [[18.95, -19.74, -0.9], [22.65, 19.74, 0.51], [0.0, 0.0, 8.02]], "Ga core": {"period_ang": 4.01, "in_8.02_ang_of_line": {"rings_of_3_4_5_or_7_atoms": {"5": 2, "7": 6}, "atoms_without_their_four_usual_neighbours": {"Ga bonded to 2 As and 1 Ga": 2, "Ga bonded to 3 As and 1 Ga": 2}}, "shortest_and_longest_bonds_ang": {"Ga–As": [2.38, 2.65], "Ga–Ga": [2.42, 2.42]}, "least_and_greatest_bond_angle_deg": [93, 143], "least_and_greatest_Voronoi_volume_percent_over_the_crystal's": [-6.6, 16.6], "electron's_potential_energy_around_it_over_the_far_atoms'_eV": -0.01, "atoms": ["Ga -0.15 0.97 2.46 0.14", "Ga -0.15 0.97 6.47 0.14", "As -2.15 -0.29 6.17 -0.09", "As -2.15 -0.29 2.16 -0.09", "Ga 2.15 0.80 7.19 -0.04", "Ga 2.15 0.80 3.18 -0.04", "Ga -1.47 -2.71 6.52 0.09", "Ga -1.47 -2.71 2.51 0.09", "As 3.08 -0.25 5.14 -0.06", "As 3.08 -0.25 1.13 -0.06", "As -0.52 3.18 1.54 -0.10", "As -0.52 3.18 5.54 -0.10", "As -0.08 -3.37 4.59 -0.09", "As -0.08 -3.37 0.58 -0.09", "Ga -3.38 0.56 0.11 0.09", "Ga -3.38 0.56 4.12 0.09", "Ga 2.46 -2.67 0.89 0.09", "Ga 2.46 -2.67 4.89 0.09", "As 2.75 3.15 7.38 -0.08", "As 2.75 3.15 3.37 -0.08", "Ga -1.66 3.97 3.56 0.07", "Ga -1.66 3.97 7.57 0.07", "Ga 1.72 4.03 1.40 0.06", "Ga 1.72 4.03 5.41 0.06"]}, "As core": {"period_ang": 4.01, "in_8.02_ang_of_line": {"rings_of_3_4_5_or_7_atoms": {"5": 2, "7": 6}, "atoms_without_their_four_usual_neighbours": {"As bonded to 1 As and 2 Ga": 2, "As bonded to 1 As and 3 Ga": 2}}, "shortest_and_longest_bonds_ang": {"Ga–As": [2.38, 2.63], "As–As": [2.46, 2.46]}, "least_and_greatest_bond_angle_deg": [83, 137], "least_and_greatest_Voronoi_volume_percent_over_the_crystal's": [-7.4, 10.9], "electron's_potential_energy_around_it_over_the_far_atoms'_eV": 0.07, "atoms": ["As 0.56 -0.32 0.39 -0.07", "As 0.56 -0.32 4.39 -0.07", "As -1.53 -0.41 7.10 0.02", "As -1.53 -0.41 3.10 0.02", "Ga -2.45 0.65 1.07 0.07", "Ga -2.45 0.65 5.08 0.07", "Ga 2.56 0.55 3.43 0.07", "Ga 2.56 0.55 7.44 0.07", "Ga 1.06 -2.70 0.42 0.06", "Ga 1.06 -2.70 4.43 0.06", "Ga -2.12 -2.78 6.80 0.06", "Ga -2.12 -2.78 2.79 0.06", "As -1.76 3.06 1.14 -0.08", "As -1.76 3.06 5.15 -0.08", "As 2.09 3.02 3.31 -0.08", "As 2.09 3.02 7.32 -0.08", "As -1.11 -3.67 0.75 -0.07", "As -1.11 -3.67 4.75 -0.07", "Ga 0.77 3.77 1.27 0.10", "Ga 0.78 3.77 5.27 0.10", "As 3.86 -0.22 1.54 -0.09", "As 3.86 -0.22 5.55 -0.09", "As 2.17 -3.53 6.41 -0.07", "As 2.17 -3.53 2.40 -0.07"]}}, "run_times": ["r²SCAN relaxations of a clean dipole's atoms and cell, in the DFT code, 5 runs (288 atoms): 1,069 to 1,761 s each on 16 vCPUs (AMD EPYC).", "r²SCAN single point of a clean dipole, with a search for lower electronic states, in the DFT code (288 atoms): 27 s on one H100.", "HSE06 single point of a clean dipole, with a search for lower electronic states, in the DFT code (288 atoms): 42 s on one H100.", "dielectric-dependent r²SCAN hybrid single point of a clean dipole, with a search for lower electronic states, in the DFT code (288 atoms): 52 s on one H200.", "a search for other forms of the cores, with the learned potential PET-MAD, 2 runs (288 atoms): 385 to 709 s each on 16 vCPUs (AMD EPYC, Intel Xeon).", "r²SCAN single point of the perfect supercell, with a search for lower electronic states, in the DFT code (288 atoms): 23 s on one H200.", "HSE06 single point of the perfect supercell, with a search for lower electronic states, in the DFT code (288 atoms): 30 s on one H200.", "dielectric-dependent r²SCAN hybrid single point of the perfect supercell, with a search for lower electronic states, in the DFT code (288 atoms): 36 s on one H200."]}